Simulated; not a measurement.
{"formula": "Y2(CO3)3", "space_group": "I2_13", "property": "effective masses", "method": {"name": "r²SCAN without spin–orbit coupling or phonons, as the bare bands' conductivity masses, averaged over each edge's carriers at 300 K", "program": "The DFT code and BoltzTraP2 26.3.1"}, "notes": ["The distance to the next band is the least at one k-point, among the states within 0.1 eV of the edge.", "Coordinates of k are in the reciprocal axes of the conventional cell.", "The remaining notes are on the crystal's structure and ground state.", "The gap in r²SCAN is typically 20 to 30% too narrow, by our tests."], "caution": "Some of these results are doubtful; see the notes after them.", "values": {"electron_mass_mₑ": 5.6, "electron_density_of_states_mass_mₑ": 12, "effective_density_of_conduction_states_at_300_K_per_cm3": 1e+21, "conduction_bottom_at": "near k = (0.17, 0.06, 0.11)", "distance_to_the_next_conduction_band_eV": 0.0, "hole_mass_mₑ": 6.9, "hole_density_of_states_mass_mₑ": 8.0, "effective_density_of_valence_states_at_300_K_per_cm3": 5.7e+20, "valence_top_at": "H", "distance_to_the_next_valence_band_eV": 0.0}, "structure": {"cell": {"a": 9.12}, "sites": [["Y", "8a", 0.0281, 0.0281, 0.0281], ["C", "12b", 0.3371, 0, 0.25], ["O", "12b", 0.4778, 0, 0.25], ["O", "24c", 0.0032, 0.3723, 0.2694]], "relaxed_in": "r²SCAN", "starting_structure": "a guess, made by putting other elements into another crystal's structure, and relaxing or resizing it with learned potentials"}, "ground_state": {"method": "r²SCAN", "program": "dft", "energy_above_hull_meV_per_atom": 0, "magnetic_order": "none"}, "notes_on_the_results": {"notes": ["Two bands meet at the valence top."], "on_the_method": {"known_error": "We have no test on bands as narrow as its electrons' and holes', whose masses depend strongly on the functional, and whose real carriers often hop as small polarons."}}, "run_times": {"this_property": ["r²SCAN single point with band energies, 3 runs (28 atoms, 3×3×3 k-mesh): from 11 s (bands at 2 k-points) to 24 s (bands at 18 k-points) on 4 vCPUs (AMD EPYC), summing to 49 s.", "r²SCAN single point with band energies, 4 runs (28 atoms, 3×3×3 k-mesh): from 9 s (bands at 26 k-points) to 1.8 min (bands at 320 k-points) on 16 vCPUs (AMD EPYC), summing to 3.6 min.", "BoltzTraP2, band interpolation and Boltzmann transport (28 atoms, 13 bands, 126 irreducible k-points): 11 s on 4 vCPUs (AMD EPYC).", "Together these used 61 vCPU-minutes."]}}